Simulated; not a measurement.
{"series": "Adsorption of CH4 on bare HfO₂", "what_changes": "its form and face", "about": "These values are gathered from the members' own records, and the series may have further members that aren't given here. A pair of members is compared in the methods that have both. The methods disagree on it if two put it in opposite orders, each by more than any stated margin, and it's otherwise too close to tell if one is within that margin. Signs are counted likewise. A percentage is null where the mean size is within the margin. Agreement between methods doesn't show that they're right.", "quantities": [{"quantity": "adsorption energy, in eV", "methods_and_checks": ["Plane-wave PAW DFT, with one adsorbate in a periodic slab's cell. A learned potential proposed the poses, r²SCAN+rVV10 relaxed the best, and the other functionals took its lowest structure, which they relaxed again on metals and left as it was elsewhere, so another form may be lower in them. Each value is for the lowest structure found in which the adsorbate stays whole, counted from the clean slab and the free adsorbate, and is negative for binding. A member that reacted in every start, or in effect in its lowest structure, is missing. Reactions weren't searched for and no barrier was calculated, so a member with no remark on a lower product may be only metastable too. Members can also differ in their cell, as each one's coverage shows, and unlike surfaces in their slab's thickness and in how fully they're ended."], "members": [{"member": "bare monoclinic HfO₂(-111)", "note": "0.8 per nm²; H partly bonded to the surface's Hf at 2.59 Å", "r²SCAN+rVV10": -0.31, "rev-vdW-DF2": -0.22, "RPBE-D3": -0.22, "HSE06-D3": -0.31, "ωB97M-V": -0.31}, {"member": "bare monoclinic HfO₂(001)", "note": "0.9 per nm²; H partly bonded to the surface's Hf at 2.57 Å; counted from a metastable form of the clean slab", "r²SCAN+rVV10": -0.29, "rev-vdW-DF2": -0.17, "RPBE-D3": -0.15, "HSE06-D3": -0.28, "ωB97M-V": -0.28}, {"member": "bare amorphous HfO₂", "note": "0.8 per nm²; C bonded to the surface's Hf at 2.77 Å; its class is unchecked against measurements", "r²SCAN+rVV10": -0.46, "rev-vdW-DF2": -0.35, "RPBE-D3": -0.27, "HSE06-D3": -0.44, "ωB97M-V": -0.47}], "agreement": {"margin": 0.05, "all methods": {"on_each_member's_sign": {"agree": 3, "disagree": 0}, "on_each_pair's_order": {"agree": 1, "disagree": 0, "too_close_to_tell": 2}}, "rev-vdW-DF2 against r²SCAN+rVV10": {"on_each_member's_sign": {"agree": 3, "disagree": 0}, "on_each_pair's_order": {"agree": 2, "disagree": 0, "too_close_to_tell": 1}, "mean_difference": 0.107, "mean_absolute_difference_as_percent_of_the_mean_size": 30.2, "mean_absolute_difference_in_changes_between_members_as_percent_of_their_mean_size": 17.6}, "RPBE-D3 against r²SCAN+rVV10": {"on_each_member's_sign": {"agree": 3, "disagree": 0}, "on_each_pair's_order": {"agree": 1, "disagree": 0, "too_close_to_tell": 2}, "mean_difference": 0.14, "mean_absolute_difference_as_percent_of_the_mean_size": 39.6, "mean_absolute_difference_in_changes_between_members_as_percent_of_their_mean_size": 58.8}, "HSE06-D3 against r²SCAN+rVV10": {"on_each_member's_sign": {"agree": 3, "disagree": 0}, "on_each_pair's_order": {"agree": 2, "disagree": 0, "too_close_to_tell": 1}, "mean_difference": 0.01, "mean_absolute_difference_as_percent_of_the_mean_size": 2.8, "mean_absolute_difference_in_changes_between_members_as_percent_of_their_mean_size": 11.8}, "ωB97M-V against r²SCAN+rVV10": {"on_each_member's_sign": {"agree": 3, "disagree": 0}, "on_each_pair's_order": {"agree": 2, "disagree": 0, "too_close_to_tell": 1}, "mean_difference": 0.0, "mean_absolute_difference_as_percent_of_the_mean_size": 1.9, "mean_absolute_difference_in_changes_between_members_as_percent_of_their_mean_size": 11.8}}}]}